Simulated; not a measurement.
{"what": "One Ar atom of 25 eV hits Si(100)-(2×1), with one H on each dimer atom, after 3.4 exchanges per nm² of H for F, along the normal, as an ion from a plasma would", "aimed_at": "point 1 of an evenly scattered sequence", "series": "Other records change one of the energy, the projectile, the angle, the aim and the surface.", "method": "Born–Oppenheimer dynamics on r²SCAN forces from plane-wave PAW DFT in VASP, at a cutoff of 400 eV, with the PAW files Si_GW, H_GW, F_GW_new and Ar_GW, the Γ point, Gaussian smearing of 0.08 eV and no dipole correction. Our script moved the atoms by velocity Verlet, with a varying time step. The slab was relaxed in r²SCAN, to forces of 0.02 eV/Å, and starts at rest, with no thermal or zero-point motion. The Ar arrives as a neutral atom with 25 eV far from the surface, and stands for an ion that has been neutralised on its way in. The atoms at the slab's back are on weak springs, with friction and a mass of at least 16 daltons, so that they take up the shock as a deep solid would. Atoms over 6.1 Å to the side of the first contact have a weaker friction, which takes up what would have spread sideways, unless the projectile has touched them or they're off their sites. Spin-polarised states are tried as atoms come loose. They're also tried every 70 steps while a bond is broken. From 247 fs on, up to 32 more trials come every four steps while a recoil of B, C, N, O, S, Se, Mo or W that has been torn from its bonds has no moment, or has come back with a high spin (when a lower one is tried), and up to 20 of them every ten steps while a bond is broken and there's no spin. A torn recoil counts as loose. If a trial's state is lower, and the atom or group that gains the moment is loose, that gets the difference back as motion, having been pulled back by too high a state. Otherwise the difference is lost. Whatever comes clear of the slab is taken out of the cell, and its energy is corrected for the rest of its way by calculating it and the slab apart. The run ends 60 fs after the last atom had 1 eV or was on its way out, or at a limit of time or steps. It goes on for up to 510 fs after the hardest collision while a halogen, or a projectile heavier than He, is driven in and most of the energy is potential, since it may then rebound. If a bond has changed, an atom other than H is over 2 Å from its place, or the slab has gained or lost an atom, it's then relaxed with its back held, which is a sudden quench.", "surface": "The slab was cut from the bulk crystal, with 7 atomic layers and an H-capped back. The lowest 2 layers and their H are held. This is the flat monohydride, whereas a wafer that was last cleaned in HF is rougher and richer in H. The modified layer is the lowest of 6,534 structures that a search on learned potentials tried, of which r²SCAN+rVV10 in our DFT code relaxed and ranked the best. It needn't be the form that a plasma leaves. For this impact it was repeated sideways, to 2 times the area and thickened by 2.7 Å of its crystal. The cell is Si₁₄₄F₈H₄₀, over 236 Å², and 13.1 Å thick. Here only 64 atoms count as its back, and the rest are free. Before the impact, as judged by distance, 8 of the cell's 8 F atoms are already bonded to the host (as 8 SiF).", "known_errors": "This is one trajectory, and no yield or mean. The first collision changes smoothly with the aim and the energy, but what leaves and what damage stays can change wholly with a shift of a few tenths of an Å, as a real surface's vibrations would bring. The surface is undamaged, where one under a plasma is soon disordered. The electrons stay in their ground state, so an ion's neutralisation energy and any heating of the electrons are left out. Along the part of its path that lies no more than 1 Å outside the slab, Lindhard and Scharff's formula puts the projectile's loss to them at 2.0 eV (8% of its energy), which is only a rough guide for so slow an atom. The usual cells' sizes and frictions were tested with the learned potential NEP89 and a ZBL repulsion, on 780 impacts of Ar at 25 to 75 eV on 13 surfaces, against cells of about 800 to 1,500 atoms, which for the amorphous ones were wider but no deeper. The projectile's fate was the same in 97%, and the energy that it kept differed by a mean 0.4% of the impact's. Where either cell lost an atom off its top, both lost as many in about 70%. The counts of broken bonds differed by 28% of their mean. This sort of impact hasn't been checked against measurements.", "depths": "Depths count down from the host's top, which is the highest atom of its own elements in the slab at rest, outside any loose molecule, and are negative above that. Bonds are judged by distance.", "first_atoms_near_the_line_of_flight_in_r²SCAN": [{"atom": "F", "depth_Å": -1.46, "off_the_line_by_Å": 1.44, "bonded_to": "1 Si", "its_shortest_bond_Å": 1.62, "Bader_charge_e": -0.85}, {"atom": "Si", "depth_Å": 0.04, "off_the_line_by_Å": 1.75, "bonded_to": "3 Si and 1 F", "its_shortest_bond_Å": 1.62, "Bader_charge_e": 0.76}, {"atom": "Si", "depth_Å": 1.23, "off_the_line_by_Å": 0.81, "bonded_to": "4 Si", "its_shortest_bond_Å": 2.35}, {"atom": "Si", "depth_Å": 2.47, "off_the_line_by_Å": 1.61, "bonded_to": "4 Si", "its_shortest_bond_Å": 2.37}], "outcome_in_r²SCAN": "The Ar is reflected, and keeps 4.40 eV (17.6% of its energy). Nothing else leaves within 339 fs. Once relaxed, atoms of the slab that have moved by over 1 Å: 1 F (it began 1.5 Å above the host's top). The furthest move is 3.41 Å. Bonds between its remaining atoms that are broken: 1 Si–Si and 1 Si–F. New ones: 1 Si–F (1.62 Å).", "the_trajectory_in_r²SCAN": {"fs": 339, "steps": 231, "the_projectile's_greatest_depth_Å": 0.81, "its_closest_approaches_Å": {"F": 1.82, "H": 2.48, "Si": 1.83}, "falls_to_a_lower_electronic_state": ["0.06 eV at 279 fs"], "what_came_clear": [{"what": "Ar", "through": "the top", "clear_after_fs": 250, "kinetic_energy_far_away_eV": 4.4, "degrees_from_the_normal": 14, "turned_by_degrees": 166, "cost_of_the_rest_of_its_way_when_taken_out_eV": 0.01}], "greatest_kinetic_energy_of_one_of_the_slab's_atoms_eV": {"Si": {"in_the_trajectory": 2.32, "from_a_head-on_collision_of_two_free_atoms": 24.24}, "H": {"in_the_trajectory": 0.24, "from_a_head-on_collision_of_two_free_atoms": 2.4}, "F": {"in_the_trajectory": 3.83, "from_a_head-on_collision_of_two_free_atoms": 21.84}}, "where_the_energy_is_at_the_end_eV": {"the_motion_of_all_that_left": 4.4, "the_motion_of_all_that_stayed": 6.48, "potential_energy": 8.8, "taken_up_by_friction": 5.35, "lost_in_changes_of_electronic_state": 0.05, "lost_by_the_total's_error": -0.09}, "some_steps": {"columns": ["fs", "the projectile's depth, Å", "its kinetic energy, eV", "its nearest atom, Å", "the slab's kinetic energy, eV", "the potential energy, eV"], "rows": [[1.2, -4.34, 25.01, "F 3.22", 0.0, -0.01], [7.1, -3.69, 24.91, "F 2.65", 0.0, 0.09], [13.0, -3.04, 24.04, "F 2.15", 0.03, 0.93], [19.0, -2.41, 21.14, "F 1.84", 0.61, 3.25], [25.4, -1.81, 18.98, "F 1.94", 2.95, 3.04], [32.1, -1.2, 18.0, "F 2.46", 4.52, 2.45], [39.0, -0.62, 15.3, "Si 2.06", 4.19, 5.46], [46.4, -0.1, 11.68, "Si 1.83", 4.5, 8.77], [79.4, 0.81, 5.61, "Si 2.14", 6.5, 12.78], [143.9, 0.17, 3.06, "Si 2.61", 6.1, 14.97], [190.4, -1.52, 4.03, "F 2.74", 7.68, 11.5], [244.4, -3.89, 4.42, "H 3.43", 6.88, 10.67], [284.9, null, null, null, 6.88, 9.65], [325.4, null, null, null, 6.1, 9.45]]}}, "the_hardest_collision": {"about": "The step with the greatest force on the projectile, before anything had left. Its potential energy counts from the slab at rest and the projectile far away, and is a single point in each method on r²SCAN's structures. ", "fs": 46.4, "depth_Å": -0.1, "nearest_atom": "Si", "distance_Å": 1.83, "r²SCAN_force_eV_per_Å": 14.5, "the_projectile's_kinetic_energy_eV": 11.68, "potential_energy_eV": {"r²SCAN": 8.77, "r²SCAN+rVV10": 8.58, "PBEsol": 7.94, "RPBE": 9.02}, "the_methods'_spread": "1.08 eV, which is 4% of the impact's energy"}, "afterwards": {"about": "The slab was relaxed in r²SCAN to forces of 0.04 eV/Å, which can leave a few tenths of an eV of strain. The lasting energy is that of this slab, and of each atom or group that was taken out, relaxed and at rest, over the untouched slab's and the free projectile's. The other methods' are single points on r²SCAN's structures. One k-point couples the damage to its periodic images, so each method's value includes +0.11 eV, by which a shifted 2×2 mesh changes r²SCAN's on the same structures.", "lasting_energy_eV (negative is downhill)": {"r²SCAN": 2.13, "r²SCAN+rVV10": 2.1, "PBEsol": 2.21, "RPBE": 2.27}, "methods_on_its_sign": "they agree", "starting_places_with_no_like_atom_within_1_Å": "1 F", "net_moment_before_and_after_μB": [0.0, 2.0], "the_furthest_moves_of_over_1_Å": ["F from -0.52 -1.34 1.46 to -0.41 -4.73 1.81"]}, "starting_structure": {"about": "36 atoms at and beneath the first contact, relaxed in r²SCAN. All places are in Cartesian Å, with x and y from the aim, and z from the host's top. The line of flight crosses x = y = 0 at z = 3.46.", "cell": [[10.872, 10.872, 0.0], [-10.872, 10.872, 0.0], [0.0, 0.0, 27.1]], "r²SCAN_gap_on_these_k-points_eV": 1.24, "atoms": ["F -0.52 -1.34 1.46", "F -0.73 4.30 1.47", "F 4.71 -1.13 1.47", "H -3.48 1.62 1.40", "H 1.95 -3.81 1.40", "H 2.24 1.34 1.39", "H -3.20 -4.09 1.39", "Si 1.60 -3.46 0.00", "Si -3.84 1.98 0.00", "Si 2.59 0.98 -0.01", "Si -2.84 -4.45 -0.01", "Si 4.30 -0.72 -0.04", "Si -1.14 4.71 -0.04", "Si -0.11 -1.75 -0.04", "Si -2.06 2.90 -1.22", "Si 3.38 -2.53 -1.22", "Si -4.76 0.20 -1.22", "Si 0.68 -5.24 -1.22", "Si 0.68 5.63 -1.22", "Si 6.11 0.20 -1.22", "Si 0.81 0.06 -1.23", "Si -1.92 -2.67 -1.23", "Si 3.52 2.76 -1.23", "Si -0.62 1.48 -2.47", "Si -3.34 -1.24 -2.47", "Si 2.10 4.20 -2.47", "Si 2.10 -1.24 -2.71", "Si -0.62 -3.96 -2.71", "Si 4.82 1.48 -2.71", "Si -3.34 4.20 -2.71", "Si -1.97 0.11 -3.86", "Si 0.74 2.84 -3.86", "Si 0.74 -2.60 -4.04", "Si 3.46 0.12 -4.04", "Si -0.64 -1.22 -5.30", "Si 2.07 1.51 -5.30"]}, "run_times": ["r²SCAN relaxation in VASP (192 atoms): 1,661 s on 32 vCPUs (AMD EPYC).", "single points of a free atom or molecule in VASP, in several spin states (r²SCAN) (1 atoms): 32 s on 16 vCPUs (AMD EPYC).", "a leg of a r²SCAN trajectory in VASP, 4 runs (193 atoms): 3,165 to 7,389 s each on 32 vCPUs (AMD EPYC, Intel Xeon).", "r²SCAN relaxation in VASP, after an impact (192 atoms): 5,605 s on 32 vCPUs (AMD EPYC).", "single points in VASP (r²SCAN, r²SCAN+rVV10, PBEsol, RPBE), 3 runs (192 to 193 atoms): 357 to 868 s each on 32 vCPUs (AMD EPYC).", "single points of a free atom or molecule in VASP, in several spin states (r²SCAN, r²SCAN+rVV10, PBEsol, RPBE) (1 atoms): 54 s on 16 vCPUs (AMD EPYC).", "single point in VASP (r²SCAN), 2 runs (192 atoms): 715 to 1,422 s each on 32 vCPUs (Intel Xeon).", "r²SCAN single point in VASP, with Bader's charges by critic2 (192 atoms): 341 s on 32 vCPUs (AMD EPYC)."]}